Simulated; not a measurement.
{"series": "Paramagnetic pairs with B on a site of Si in 3C-SiC, at the charge -1", "what_changes": "its partner (a small v is a vacancy)", "about": "These values are gathered from the members' own records, and the series may have further members that aren't given here. A pair of members is compared in the methods that have both. The methods disagree on it if two put it in opposite orders, each by more than any stated margin, and it's otherwise too close to tell if one is within that margin. Signs are counted likewise. A percentage is null where the mean size is within the margin. Agreement between methods doesn't show that they're right.", "quantities": [{"quantity": "the principal hyperfine coupling of ¹³C, for the shell and along the axis where it's largest in HSE06, in MHz", "methods_and_checks": ["These are calculated by DFT in VASP, in HSE06, a dielectric-dependent PBE0, r²SCAN and PBEsol, all at HSE06's static structure, with no spin–orbit coupling. Even in the hybrids, a small isotropic part can be off by tens of per cent or more for that reason, as each record's tests on radicals show. Each cell has one k-point. For the same spin density a coupling goes as 1/S. Against measured couplings, HSE06's median error in size was 7% for nuclei other than transition-metal guests' own, which passed our check, and 39% for those, which missed it: d³ and d⁵ ions were too small, and the d⁷ and d⁸ ions of Co, Ni and Cu too large."], "members": [{"member": "Al_Si, S = 1/2", "note": "its own record has a further note", "HSE06": 114.0, "DD-PBE0": 102.0, "r²SCAN": 127.0}, {"member": "B_C, S = 1/2", "note": "its own record has a further note", "HSE06": 22.9, "DD-PBE0": 22.0, "r²SCAN": 28.7}, {"member": "B_Si, S = 1/2", "note": "its own record has a further note", "HSE06": 178.0, "DD-PBE0": 167.0, "r²SCAN": 227.0}, {"member": "v_Si, S = 1", "note": "another state is close; has opposed spins; its own record has a further note", "HSE06": 116.0}]}, {"quantity": "the principal hyperfine coupling of ²⁹Si, for the shell and along the axis where it's largest in HSE06, in MHz", "methods_and_checks": ["These are calculated by DFT in VASP, in HSE06, a dielectric-dependent PBE0, r²SCAN and PBEsol, all at HSE06's static structure, with no spin–orbit coupling. Even in the hybrids, a small isotropic part can be off by tens of per cent or more for that reason, as each record's tests on radicals show. Each cell has one k-point. For the same spin density a coupling goes as 1/S. Against measured couplings, HSE06's median error in size was 7% for nuclei other than transition-metal guests' own, which passed our check, and 39% for those, which missed it: d³ and d⁵ ions were too small, and the d⁷ and d⁸ ions of Co, Ni and Cu too large."], "members": [{"member": "Al_Si, S = 1/2", "note": "its own record has a further note", "HSE06": 23.1, "DD-PBE0": 20.0, "r²SCAN": 21.2}, {"member": "B_C, S = 1/2", "note": "its own record has a further note", "HSE06": -33.9, "DD-PBE0": -33.6, "r²SCAN": -35.7}, {"member": "B_Si, S = 1/2", "note": "its own record has a further note", "HSE06": 30.1, "DD-PBE0": 27.1, "r²SCAN": 29.2}, {"member": "v_Si, S = 1", "note": "another state is close; has opposed spins; its own record has a further note", "HSE06": 15.9}]}]}